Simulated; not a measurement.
{"formula": "Y3Al5", "space_group": "Pnma", "property": "orbital make-up of the electronic states", "method": {"name": "r²SCAN, with Löwdin's projections of the states", "program": "our DFT code", "known_error": "In our tests on 61 crystals, our DFT code and VASP agreed within 0.05 eV on a centre and 1 point on a share nine times in ten, but another choice of orbitals often changes a share by 10 to 60% of itself, and typically moves a centre by 0.1 eV, or by 0.3 for an early metal's d and 0.7 for a metal's p."}, "notes": ["Our DFT code projects the states on free atoms' orbitals, made orthogonal by Löwdin's method, and our own script averages over energy, so counts and shares are approximate.", "A shell's centre is the mean energy of the middle 80% of its filled states, over all its element's atoms, and its marks are the means around their 10% and 90% points. Its count includes its share of the bonds, so a formally empty shell has one too.", "Energies are from the Fermi level, and states are counted down to −17 eV. A shell may have gaps between its marks, so its centre is a mean and needn't be a level. Weight in a distant band can pull a mark far out, and the centre too.", "Densities of states are of both spins, and are converged to about 5%, except beside narrow peaks and in dips. Those at the Fermi level are averaged over about 0.1 eV, so beside a steep edge they take in its tail.", "The rest of the states lies in shells that aren't named, such as most elements' outer s, or in no orbital, as between the atoms. Most metals' empty p shells aren't projected on, so their neighbours' counts and shares take in part of that weight.", "The d shell of Y is wide enough to take in part of the neighbours' states, so its weight in the filled states and at the Fermi level can be too high."], "values": {"filled_shells": {"Y 4d": {"electrons_per_atom": 2.2, "centre_eV": -1.66, "lower_mark_eV": -4.8, "upper_mark_eV": -0.3}, "Al 3p": {"electrons_per_atom": 2.2, "centre_eV": -2.48, "lower_mark_eV": -6.2, "upper_mark_eV": -0.6}}, "states_at_the_fermi_level_per_eV_per_atom": 0.52, "mean_states_per_eV_per_atom_in_ranges_from_the_fermi_level": {"−1.5 to 0 eV": 0.67, "−0.3 to 0 eV": 0.53, "0 to 0.3 eV": 0.45, "0 to 1.5 eV": 0.42}, "shares_at_the_fermi_level_percent": {"Y 4d": 54, "Al 3p": 38, "the rest": 7}, "states_at_the_fermi_level_per_eV_per_atom_of_its_element": {"Y 4d": 0.75, "Al 3p": 0.32}}, "structure": {"cell": {"a": 11.582, "b": 9.901, "c": 6.16}, "sites": [["Y", "4c", 0.0712, 0.25, 0.1544], ["Y", "8d", 0.1466, 0.5081, 0.6101], ["Al", "4c", 0.0049, 0.25, 0.6388], ["Al", "4c", 0.2579, 0.25, 0.828], ["Al", "4c", 0.2986, 0.25, 0.4002], ["Al", "8d", 0.0906, 0.5554, 0.1211]], "relaxed_in": "r²SCAN", "starting_structure": "a guess, made by putting other elements into a known structure and scaling its cell"}, "ground_state": {"method": "r²SCAN", "program": "our DFT code", "energy_above_hull_meV_per_atom": 48, "magnetic_order": "none"}, "notes_on_the_results": {"notes": ["Within 1.5 eV of the Fermi level the density of states, per eV and atom and averaged over about 0.1 eV, is highest (0.98) at −1.00 eV. It stays above half of that from −1.98 to +0.08 eV, which reaches beyond those 1.5 eV. Within 1.5 eV of the Fermi level it is lowest (0.25) at +1.15 eV."]}, "run_times": {"this_property": ["Our DFT code, r²SCAN single point with density of states (32 atoms, 72 k-points, 462-point k-mesh for the density of states): 2.0 min on 16 vCPUs (Intel Xeon)."]}}